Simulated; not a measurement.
{"series": "Core-level shifts of the host's atoms around a guest on a site of O next to Zr on a site of Al in α-Al₂O₃", "what_changes": "the guest and the charge, and with them at times the shape or the kind of site", "about": "These values are gathered from the members' own records, and the series may have further members that aren't given here. A pair of members is compared in the methods that have both. The methods disagree on it if two put it in opposite orders, each by more than any stated margin, and it's otherwise too close to tell if one is within that margin. Signs are counted likewise. A percentage is null where the mean size is within the margin. Agreement between methods doesn't show that they're right.", "quantities": [{"quantity": "the Al 2p shift of the defect's own Al, or else of the one whose bonds it changes most, or if our count of bonds finds none, of the one within 5.5 Å that has the largest initial-state shift, against its own site in the perfect crystal (or, if it's on none, the mean of the sites), in eV", "methods_and_checks": ["Each is a ΔSCF shift in VASP, with a whole core hole, on r²SCAN's structure in a cell of 190 sites, and is positive for a higher binding energy. A small v is a vacancy. This method missed its lab check: r²SCAN's shifts of hosts' atoms were a mean 56% off those measured for the same bonds at surfaces, at interfaces and in films, mostly too large at charged defects and too small at neutral ones, and its shifts of guests were 89% off. That of Si–H in silicon had the wrong sign, and no metal's line was checked. In our tests on a few gas molecules, the frozen core of this PAW file for Al put two Al 2p shifts a mean 0.15 eV (12%) off all-electron ΔSCF's in PySCF."], "members": [{"member": "C_O–Zr_Al(-1)", "note": "The Al is on or near a site of its own, 1.9 Å from the nearest part of the defect, and has 1 C at 1.86 Å and 5 O at 1.88 to 2.06 Å.", "r²SCAN": -1.62, "HSE06": -1.61, "PBEsol": -1.52}, {"member": "F_O–Zr_Al(-2)", "note": "The Al is on or near a site of its own, 1.8 Å from the nearest part of the defect, and has 1 F at 1.81 Å and 5 O at 1.97 to 2.10 Å.", "r²SCAN": -1.85, "HSE06": -1.77, "PBEsol": -1.77}, {"member": "N_O–Zr_Al(0)", "note": "The Al is on or near a site of its own, 1.8 Å from the nearest part of the defect, and has 1 N at 1.84 Å and 5 O at 1.86 to 2.01 Å.", "r²SCAN": -0.56, "HSE06": -0.56, "PBEsol": -0.53}], "agreement": {"margin": 0.1, "all methods": {"on_each_member's_sign": {"agree": 3, "disagree": 0}, "on_each_pair's_order": {"agree": 3, "disagree": 0}}, "HSE06 against r²SCAN": {"on_each_member's_sign": {"agree": 3, "disagree": 0}, "on_each_pair's_order": {"agree": 3, "disagree": 0}, "mean_difference": 0.03, "mean_absolute_difference_as_percent_of_the_mean_size": 2.2, "mean_absolute_difference_in_changes_between_members_as_percent_of_their_mean_size": 6.2}, "PBEsol against r²SCAN": {"on_each_member's_sign": {"agree": 3, "disagree": 0}, "on_each_pair's_order": {"agree": 3, "disagree": 0}, "mean_difference": 0.07, "mean_absolute_difference_as_percent_of_the_mean_size": 5.2, "mean_absolute_difference_in_changes_between_members_as_percent_of_their_mean_size": 5.4}}}]}